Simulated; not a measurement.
{"series": "Co at the grain boundaries of Ru (hcp)", "what_changes": "the boundary", "about": "These values are gathered from the members' own records, and the series may have further members that aren't given here. A pair of members is compared in the methods that have both. The methods disagree on it if two put it in opposite orders, each by more than any stated margin, and it's otherwise too close to tell if one is within that margin. Signs are counted likewise. A percentage is null where the mean size is within the margin. Agreement between methods doesn't show that they're right.", "quantities": [{"quantity": "segregation energy, in eV: the guest's lowest form at the boundary less its lowest in the bulk, so negative where it's bound", "methods_and_checks": ["r²SCAN relaxations, from a learned potential's search, with the other methods as single points on those structures, scaled to their own lattices. They're at 0 K, with one guest in a small periodic cell. In our tests on 14 cases in metals, twice the area moved the lowest segregation energy by 0.04 eV on average (6% of the mean size, and at most 0.20 eV), and the change in the work of separation by 0.05 eV on average (5% of the mean size, and at most 0.39 eV). Harder searches on other potentials found a form over 0.05 eV lower, in the bulk or at the boundary, in none of 40 random cases, and on the faces in 1 of 40. This sort missed its lab check, of segregation energies in metals. Differences between guests' enthalpies in one metal were off by 0.43 eV, or 139% of their measured size. The median of three of our higher-energy boundaries stood for a polycrystal. Ours is the lowest site's energy at 0 K, while a measurement is made hot, and averages over many sites."], "members": [{"member": "Σ13 (31-40)[0001] symmetric tilt boundary", "r²SCAN": -0.63, "PBEsol": -0.5, "RPBE": -0.45}, {"member": "(10-11)[1-210] symmetric tilt boundary", "r²SCAN": -0.43, "PBEsol": -0.44, "RPBE": -0.37}, {"member": "(11-22)[1-100] symmetric tilt boundary", "r²SCAN": -0.16, "PBEsol": -0.1, "RPBE": -0.1}, {"member": "(10-13)[1-210] symmetric tilt boundary", "r²SCAN": -0.36, "PBEsol": -0.27, "RPBE": -0.26}, {"member": "(10-12)[1-210] symmetric tilt boundary", "r²SCAN": -0.55, "PBEsol": -0.55, "RPBE": -0.46}, {"member": "(11-21)[1-100] symmetric tilt boundary", "PBEsol": -0.24, "RPBE": -0.24}, {"member": "(20-21)[1-210] symmetric tilt boundary", "r²SCAN": -0.34, "PBEsol": -0.34, "RPBE": -0.29}, {"member": "Σ7 (0001) twist boundary", "r²SCAN": -0.33, "PBEsol": -0.19, "RPBE": -0.21}, {"member": "Σ7 (21-30)[0001] symmetric tilt boundary", "r²SCAN": -0.58, "PBEsol": -0.46, "RPBE": -0.42}, {"member": "(11-23)[1-100] symmetric tilt boundary", "r²SCAN": -0.38, "PBEsol": -0.24, "RPBE": -0.25}, {"member": "(21-31) twin boundary", "r²SCAN": -0.51, "PBEsol": -0.5, "RPBE": -0.42}, {"member": "(11-24)[1-100] symmetric tilt boundary", "r²SCAN": -0.41, "PBEsol": -0.36, "RPBE": -0.31}]}, {"quantity": "change in the ideal work of separation, in eV for each guest, when the boundary is parted into two free faces, with the guest in its lowest form on or just under either face", "methods_and_checks": ["r²SCAN relaxations, from a learned potential's search, with the other methods as single points on those structures, scaled to their own lattices. They're at 0 K, with one guest in a small periodic cell. In our tests on 14 cases in metals, twice the area moved the lowest segregation energy by 0.04 eV on average (6% of the mean size, and at most 0.20 eV), and the change in the work of separation by 0.05 eV on average (5% of the mean size, and at most 0.39 eV). Harder searches on other potentials found a form over 0.05 eV lower, in the bulk or at the boundary, in none of 40 random cases, and on the faces in 1 of 40. This sort passed its lab check, of the sign of a guest's effect on cohesion in metals. Most of those measurements are loose, and the size of the change is unchecked."], "members": [{"member": "Σ13 (31-40)[0001] symmetric tilt boundary", "note": "In r²SCAN and RPBE, on the faces, the cell without the guest is magnetic, which may be an artefact.", "r²SCAN": -0.22, "PBEsol": 0.0, "RPBE": -0.1}, {"member": "(10-11)[1-210] symmetric tilt boundary", "r²SCAN": -0.15, "PBEsol": 0.16, "RPBE": 0.04}, {"member": "(11-22)[1-100] symmetric tilt boundary", "note": "In r²SCAN, on the faces, the cell without the guest is magnetic, which may be an artefact.", "r²SCAN": -0.52, "PBEsol": -0.28, "RPBE": -0.32}, {"member": "(10-13)[1-210] symmetric tilt boundary", "note": "In r²SCAN, on the faces, the cell without the guest is magnetic, which may be an artefact.", "r²SCAN": -0.44, "PBEsol": -0.19, "RPBE": -0.25}, {"member": "(10-12)[1-210] symmetric tilt boundary", "r²SCAN": -0.11}, {"member": "(11-21)[1-100] symmetric tilt boundary", "note": "In r²SCAN, on the faces, the cell without the guest is magnetic, which may be an artefact.", "r²SCAN": -0.53, "PBEsol": -0.29, "RPBE": -0.33}, {"member": "(20-21)[1-210] symmetric tilt boundary", "note": "In r²SCAN, on the faces, the cell without the guest is magnetic, which may be an artefact.", "r²SCAN": -0.42, "PBEsol": -0.07, "RPBE": -0.17}, {"member": "Σ7 (0001) twist boundary", "r²SCAN": -0.08, "PBEsol": 0.05, "RPBE": -0.02}, {"member": "Σ7 (21-30)[0001] symmetric tilt boundary", "r²SCAN": -0.4, "PBEsol": -0.19, "RPBE": -0.28}, {"member": "(11-23)[1-100] symmetric tilt boundary", "note": "In r²SCAN, on the faces, the cell without the guest is magnetic, which may be an artefact.", "r²SCAN": -0.55, "PBEsol": -0.26, "RPBE": -0.33}, {"member": "(21-31) twin boundary", "note": "In r²SCAN, on the faces, the cell without the guest is magnetic, which may be an artefact.", "r²SCAN": -0.46, "PBEsol": -0.02, "RPBE": -0.17}, {"member": "(11-24)[1-100] symmetric tilt boundary", "note": "In r²SCAN, on the faces, the cell without the guest is magnetic, which may be an artefact.", "r²SCAN": -0.57, "PBEsol": -0.23, "RPBE": -0.34}]}]}